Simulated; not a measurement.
{"formula": "LaMgB3O7", "space_group": "Cmme", "property": "dielectric response", "method": {"name": "r²SCAN perturbation theory, at 0 K", "program": "dft", "known_error": "In our tests against measurements, in r²SCAN, electronic permittivities of main-group and closed-shell compounds were typically 4% too high (65 crystals), and static ones under 20 were 4% off (85, mostly measured at room temperature)."}, "notes": ["The indices and the reflectance, at normal incidence, hold well below the gap and above the vibrations, and the polarisability is by Clausius and Mossotti's relation. A single permittivity is a mean over directions, and the single index and the reflectance follow from the mean electronic permittivity. The principal indices are listed lowest first, and the birefringence is their spread.", "Tensors have x along a and y in the plane of a and b, and a Born tensor is that of the atom at its site's listed position, with a row for each direction of the field. An element's sites are numbered in the structure's order.", "The listed frequencies are harmonic, at Γ and transverse, with each degenerate set given once. Stability away from Γ wasn't calculated.", "The remaining notes are on the crystal's structure and ground state.", "The gap in r²SCAN is typically 20 to 30% too narrow, by our tests."], "structure": {"cell": {"a": 8.055, "b": 11.858, "c": 4.594}, "sites": [["La", "4e", 0.25, 0.25, 0], ["Mg", "4c", 0, 0, 0], ["B", "4b", 0.25, 0, 0.5], ["B", "8m", 0, 0.135, 0.4589], ["O", "4g", 0, 0.25, 0.3239], ["O", "8m", 0, 0.1385, 0.7629], ["O", "16o", 0.1476, 0.0755, 0.3158]], "relaxed_in": "r²SCAN", "starting_structure": "a guess, made by putting other elements into another crystal's structure, and relaxing or resizing it with learned potentials"}, "values": {"static_permittivity": 12.7, "electronic_permittivity": 3.38, "ionic_permittivity": 9.33, "refractive_index": 1.84, "principal_refractive_indices": [1.825, 1.826, 1.865], "birefringence": 0.041, "reflectance_below_the_gap": 0.087, "electronic_polarisability_Å3_per_formula_unit": 11.6, "static_permittivity_tensor": [[17.0, 0, 0], [0, 10.6, 0], [0, 0, 10.5]], "electronic_permittivity_tensor": [[3.48, 0, 0], [0, 3.33, 0], [0, 0, 3.33]], "born_charges_e": [{"site": "La", "mean": 4.14, "tensor": [[4.77, 0, -0.17], [0, 3.81, 0], [-0.06, 0, 3.84]]}, {"site": "Mg", "mean": 2.05, "tensor": [[1.79, 0, 0], [0, 2.16, 0.08], [0, 0.06, 2.21]]}, {"site": "B1", "mean": 2.62, "tensor": [[2.64, 0, 0], [0, 3.01, 0], [0, 0, 2.21]]}, {"site": "B2", "mean": 2.45, "tensor": [[2.28, 0, 0], [0, 2.4, 0.18], [0, -0.12, 2.68]]}, {"site": "O1", "mean": -2.05, "tensor": [[-1.91, 0, 0], [0, -2.43, 0], [0, 0, -1.8]]}, {"site": "O2", "mean": -1.97, "tensor": [[-1.8, 0, 0], [0, -1.6, -0.23], [0, -0.16, -2.5]]}, {"site": "O3", "mean": -1.93, "tensor": [[-2.06, 0.46, 0.05], [0.46, -2.04, 0.24], [0.01, 0.34, -1.7]]}], "infrared_active_frequencies_cm-1": [78, 131, 158, 178, 182, 249, 291, 309, 315, 360, 372, 402, 423, 441, 484, 527, 550, 554, 629, 631, 701, 729, 736, 780, 803, 816, 918, 944, 971, 1040, 1105, 1192], "permittivity_that_each_adds": [1.69, 1.25, 1.15, 1.34, 0.23, 0.76, 0.0, 0.01, 0.05, 0.0, 0.0, 0.37, 0.12, 0.23, 0.0, 0.0, 0.01, 0.01, 0.15, 0.08, 0.5, 0.71, 0.0, 0.01, 0.0, 0.33, 0.0, 0.0, 0.02, 0.03, 0.0, 0.3], "other_optical_frequencies_cm-1": [105, 208, 248, 267, 303, 304, 321, 335, 337, 369, 388, 416, 434, 474, 479, 547, 555, 560, 599, 616, 639, 671, 708, 740, 745, 775, 775, 799, 813, 857, 955, 985, 995, 996, 1085, 1099, 1142], "highest_polar_longitudinal_frequency_cm-1": 1357}, "ground_state": {"method": "r²SCAN", "program": "dft", "energy_above_hull_meV_per_atom": 1, "magnetic_order": "none"}, "notes_on_the_results": {"notes": ["Of the 9.33 that the ions add to the mean permittivity, 1.69 comes from the vibration at 78 cm⁻¹ (kinetic energy 90% La), 1.34 from that at 178 cm⁻¹ (53% La, 35% O and 10% B) and 1.25 from that at 131 cm⁻¹ (69% La and 19% O). The polar vibrations' mean frequency, weighted by what each adds and taken over inverse squares, is 142 cm⁻¹.", "The lowest optical vibration's kinetic energy is 90% La, and the highest one's 78% B and 22% O.", "The structure's symmetry forbids piezoelectricity."]}, "run_times": {"this_property": ["r²SCAN DFPT Γ-point phonons, permittivity and Born charges with their ground state (24 atoms, 54 k-points, further k-points of its own for the field's response): 37 s on 16 vCPUs (AMD EPYC)."]}}